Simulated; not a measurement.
{"subject": "Diffusion of S in place of Ru, with one Ru vacancy, along the coincidence interface of RuAl(110) with Ti(0001)", "series": ["Vacancies, alone or with a guest, diffusing along the coincidence interface of RuAl(110) with Ti(0001), in which the moving element changes", "Diffusion of S in place of Ru, with one Ru vacancy, along interfaces of RuAl (CsCl type), in which the liner or cap changes"], "method": "Plane-wave PAW r²SCAN, at a cutoff of 450 eV, with no spin–orbit coupling, zero-point energy, tunnelling or entropy. The periodic cell has 192 sites and one defect, 9.9 Å from its images. Its size is fixed, as are the atoms at its second interface, 12.8 Å away through the RuAl and 9.4 Å on the other side. The perfect crystal's cell has 128 sites, and meshes that are about as dense. The perfect crystal's lowest form was also relaxed in r²SCAN in a cell of 432 sites. That changes its lowest energy by -0.22 eV in r²SCAN, and the segregation energies count from there. PBEsol and RPBE take r²SCAN's change. The perfect crystal's barriers are still the smaller cell's. A learned potential proposed the defect's forms and the hops between them, some of several atoms at once, from 4.5 Å into the RuAl, where heights are negative, to 1.0 Å beyond the interface. The guest wasn't tried on the sites of the Ti or inside that, where it may lie lower. An optimiser of ours then relaxed on r²SCAN's forces the forms that might be lowest, and the forms and saddles of the lowest routes, aiming at 0.03 eV/Å, on 3 k-points and with a Gaussian smearing of 0.25 eV. Those runs had no spin. It passed by those of the host's hops that the potential, corrected by the case's DFT results, put about 0.3 eV or more under their route's top. For some lesser hop it found only a path that stays under the route's top, and no saddle. Hops in which atoms pass from site to site in a ring round the cell, or that take an antisite about half its width from the rest of the defect, were left out. Each relaxed hop was traced from end to end, in steps that move no atom by more than about 1 Å, so a short one may have no points but its ends and its top. No frequencies were calculated. Each energy is a single point on 20 k-points, with a search for lower electronic states, extrapolated from a smearing of 0.15 eV. There the program solves a few k-points and interpolates to the rest, and the search's trials take a coarser mesh. The other methods are such single points on r²SCAN's deciding structures, on 20 k-points, scaled to their own volume of RuAl: PBEsol (360 eV, lengths × 0.9975) and RPBE (360 eV, lengths × 1.0131). Lengths, charges and moments are r²SCAN's. A route is a chain of hops that carries S on without end, at least partly along the named direction, and its migration barrier is its highest point over that defect's lowest form. A guest and its vacancy or extra atom travel together, within about half the cell's width, so routes on which they part are left out. Of the host's atoms only Ru was sent from site to site, so forms and routes with antisites weren't sought, though any that turned up count. They could raise or lower the barrier. Each migration barrier counts from the lowest state in its own cell, so where the interface binds the mover it can have a higher one than the crystal and still carry more.", "known_errors": "In random cases without a gap, a second search, twice as hard and on another potential, changed the easiest direction's value by 0.03 eV on average (2% of the mean value), and by over 0.1 eV in 4 of 32, and the other direction's by 0.02 eV on average (1% of the mean value), and by over 0.1 eV in 3 of 32. In tests, mostly of metals' grain boundaries, a new search in a cell of about twice the area changed the easiest direction's value by 0.15 eV on average (8% of the mean value), and by over 0.1 eV in 7 of 12, and the other direction's by 0.13 eV on average (6% of the mean value), and by over 0.1 eV in 3 of 11. One ordered boundary or interface at 0 K isn't a real one, which is more disordered and has many routes. ", "lab_check": "This sort missed its lab check, of activation energies along wires' interfaces. Differences between liners or caps were off by 0.39 eV, or 128% of their measured size. Real liners and caps are often amorphous, and ours are crystals.", "clean_interface": {"method": "r²SCAN", "surface_cells_of_wire_and_partner": [10, 18], "angle_between_their_shortest_lattice_vectors_deg": 5.3, "wire_strain_percent": 0, "partner_principal_strains_percent": [-2.2, -4.2], "wire_thickness_A": 12.8, "partner_thickness_A": 9.5, "wire_atoms_in_a_full_layer": 20, "wire_atoms_added_at_the_interface": 0, "wires_outer_layers": [{"atoms": 20, "spacing_from_the_partners_first_layer_A": 2.24}], "pairs_across_the_interface": {"Al-Ti": {"shortest_A": 2.73, "within_3.37_A": {"pairs_per_nm2": 25.4, "mean_A": 2.95}}, "Ru-Ti": {"shortest_A": 2.46, "within_3.67_A": {"pairs_per_nm2": 31.8, "mean_A": 2.91}}}, "work_of_separation_J_m2": 4.82, "work_of_parting_one_layer_within_the_wire_J_m2": 4.22, "found_by": "learned potentials' searches over translations and the number of the wire's formula units, with the lowest forms relaxed in r²SCAN. The orientation and termination were chosen, and the interface was kept sharp."}, "doubts": ["Some of these results are doubtful; see the notes after them."], "in_the_perfect_crystal": [{"defect": "S in place of Ru, with one Ru vacancy", "searched": {"PET-MAD": {"starts": 22, "forms": 6, "paths": 66}, "r²SCAN": {"forms": 5, "paths": 2, "further_tops_looked_at": 7}}, "forms": [{"form": "A", "S": {"neighbours_A": {"Ru": [2.27, 2.31, 2.39, 2.4, 2.42, 2.43]}, "next_atom_beyond_those_A": 2.86, "Voronoi_volume_A3": 13.4, "from_the_nearest_Ru_site_A": 2.28, "Bader_charge_e": -0.65}, "antisites": ["Al on Ru, 3.0 Å from the empty site", "S on Al, 2.6 Å from the empty site"], "element_of_the_empty_site": "Ru", "emptiest_Ru_site_before_it_was_emptied": {"neighbours_A": {"Al": [2.58, 2.58, 2.58, 2.58, 2.58, 2.58, 2.58, 2.58], "Ru": [2.98, 2.98, 2.98, 2.98, 2.98, 2.98]}, "next_atom_beyond_those_A": 4.22, "Voronoi_volume_A3": 13.3}, "nearest_atom_to_that_site_now_A": 2.59, "S_to_that_A": 2.82, "host_atoms_well_off_their_sites": 1, "over_the_lowest_form_eV": {"r²SCAN": 0.0}}, {"form": "B", "S": {"neighbours_A": {"Ru": [2.28, 2.34, 2.34, 2.36, 2.48, 2.48]}, "next_atom_beyond_those_A": 2.82, "Voronoi_volume_A3": 13.2, "from_the_nearest_Ru_site_A": 2.34, "Bader_charge_e": -0.66}, "antisites": ["Al on Ru, 4.2 Å from the empty site", "S on Al, 2.6 Å from the empty site"], "element_of_the_empty_site": "Ru", "emptiest_Ru_site_before_it_was_emptied": {"neighbours_A": {"Al": [2.58, 2.58, 2.58, 2.58, 2.58, 2.58, 2.58, 2.58], "Ru": [2.98, 2.98, 2.98, 2.98, 2.98, 2.98]}, "next_atom_beyond_those_A": 4.22, "Voronoi_volume_A3": 13.3}, "nearest_atom_to_that_site_now_A": 0.03, "S_to_that_A": 2.84, "host_atoms_well_off_their_sites": 1, "over_the_lowest_form_eV": {"r²SCAN": 0.24}}, {"form": "C", "S": {"neighbours_A": {"Al": [2.32, 2.59, 2.59, 2.69, 2.86, 2.94, 2.95], "Ru": [2.51, 2.58, 2.59]}, "next_atom_beyond_those_A": 3.23, "Voronoi_volume_A3": 14.3, "from_the_nearest_Ru_site_A": 0.6, "Bader_charge_e": -1.22}, "emptiest_Ru_site_before_it_was_emptied": {"neighbours_A": {"Al": [2.58, 2.58, 2.58, 2.58, 2.58, 2.58, 2.58, 2.58], "Ru": [2.98, 2.98, 2.98, 2.98, 2.98, 2.98]}, "next_atom_beyond_those_A": 4.22, "Voronoi_volume_A3": 13.3}, "nearest_atom_to_that_site_now_A": 2.47, "S_to_that_A": 4.32, "over_the_lowest_form_eV": {"r²SCAN": 0.98}}], "main_hops": [{"hop": 1, "between_forms": ["B", "C"], "atoms_that_move_A": [["S", 2.98], ["Al", 2.57]], "S_at_the_top": {"neighbours_A": {"Ru": [2.31, 2.43, 2.43], "Al": [2.35, 2.57, 2.58, 2.68]}, "next_atom_beyond_those_A": 3.14, "Voronoi_volume_A3": 14.7, "Bader_charge_e": -1.11}, "top_over_its_two_ends_eV": {"r²SCAN": [1.44, 0.71]}, "top_over_the_lowest_form_eV": {"r²SCAN": 1.68}}, {"hop": 2, "between_forms": ["A", "A"], "atoms_that_move_A": [["Al", 3.36]], "Al_at_the_top": {"neighbours_A": {"S": [2.31], "Al": [2.47, 2.47, 2.65], "Ru": [2.89, 2.9, 2.9, 2.9]}, "next_atom_beyond_those_A": 3.53, "Voronoi_volume_A3": 18.1, "Bader_charge_e": 0.52, "moment_muB": 0.01}, "top_over_its_two_ends_eV": {"r²SCAN": [2.17, 2.17]}, "top_over_the_lowest_form_eV": {"r²SCAN": 2.17}}], "lowest_route_in_any_direction": {"hops_in_a_repeat": 9, "repeat_A": 2.99, "highest_hop": 2, "migration_barrier_eV": {"r²SCAN": 2.17, "PBEsol": 2.06, "RPBE": 1.96}}}], "at_the_interface": [{"defect": "S in place of Ru, with one Ru vacancy", "searched": {"PET-MAD": {"starts": 292, "forms": 319, "paths": 525}, "r²SCAN": {"forms": 20, "paths": 11, "further_tops_looked_at": 5}}, "forms": [{"form": "A", "S": {"height_A": -0.31, "neighbours_A": {"Ti": [2.36, 2.36, 2.63, 2.63], "Al": [2.38, 2.4, 3.02]}, "next_atom_beyond_those_A": 3.69, "Voronoi_volume_A3": 16.4, "from_the_nearest_Ru_site_A": 1.62}, "emptiest_Ru_site_before_it_was_emptied": {"height_A": -0.95, "neighbours_A": {"Ti": [2.46, 2.57, 3.09], "Al": [2.57, 2.59, 2.64, 2.65, 2.72, 2.74], "Ru": [2.99, 3.0, 3.14]}, "next_atom_beyond_those_A": 3.15, "Voronoi_volume_A3": 14.1}, "nearest_atom_to_that_site_now_A": 1.65, "S_to_that_A": 1.65, "over_the_lowest_form_eV": {"r²SCAN": 0.0}}, {"form": "B", "S": {"height_A": -0.3, "neighbours_A": {"Ti": [2.34, 2.38, 2.63, 2.65], "Al": [2.35, 2.43, 3.03]}, "next_atom_beyond_those_A": 3.62, "Voronoi_volume_A3": 16.4, "from_the_nearest_Ru_site_A": 1.58}, "emptiest_Ru_site_before_it_was_emptied": {"height_A": -0.93, "neighbours_A": {"Ti": [2.48, 2.66, 2.91], "Al": [2.58, 2.61, 2.61, 2.63, 2.74, 2.74], "Ru": [3.0, 3.0, 3.14, 3.16]}, "next_atom_beyond_those_A": 3.6, "Voronoi_volume_A3": 14.2}, "nearest_atom_to_that_site_now_A": 1.69, "S_to_that_A": 1.69, "over_the_lowest_form_eV": {"r²SCAN": 0.04}}, {"form": "C", "S": {"height_A": -0.31, "neighbours_A": {"Ti": [2.36, 2.36, 2.42], "Ru": [2.36], "Al": [2.41, 2.67]}, "next_atom_beyond_those_A": 3.07, "Voronoi_volume_A3": 14.7, "from_the_nearest_Ru_site_A": 0.99}, "emptiest_Ru_site_before_it_was_emptied": {"height_A": -0.96, "neighbours_A": {"Ti": [2.5, 2.52], "Al": [2.56, 2.59, 2.63, 2.66, 2.72, 2.73], "Ru": [3.0, 3.0, 3.13]}, "next_atom_beyond_those_A": 3.15, "Voronoi_volume_A3": 14.1}, "nearest_atom_to_that_site_now_A": 2.41, "S_to_that_A": 4.95, "over_the_lowest_form_eV": {"r²SCAN": 1.22}}, {"form": "D", "S": {"height_A": -0.71, "neighbours_A": {"Al": [2.4], "Ru": [2.42, 2.56], "Ti": [2.47, 2.51, 2.56]}, "next_atom_beyond_those_A": 2.92, "Voronoi_volume_A3": 16.3, "from_the_nearest_Ru_site_A": 1.9}, "antisites": ["Al on Ru, 5.2 Å from the empty site"], "atoms_between_sites": ["S"], "element_of_the_empty_site": "Ru", "emptiest_Ru_site_before_it_was_emptied": {"height_A": -0.92, "neighbours_A": {"Ti": [2.46, 2.7, 2.83], "Al": [2.59, 2.61, 2.62, 2.63, 2.74, 2.75], "Ru": [2.99, 3.0, 3.16, 3.16]}, "next_atom_beyond_those_A": 3.65, "Voronoi_volume_A3": 14.2}, "nearest_atom_to_that_site_now_A": 0.35, "S_to_that_A": 3.41, "host_atoms_well_off_their_sites": 1, "over_the_lowest_form_eV": {"r²SCAN": 1.61}}], "main_hops": [{"hop": 1, "between_forms": ["one that isn't listed", "one that isn't listed"], "atoms_that_move_A": [["Ru", 2.94]], "Ru_at_the_top": {"height_A": -3.38, "neighbours_A": {"Al": [2.34, 2.35, 2.35, 2.38]}, "next_atom_beyond_those_A": 3.15, "Voronoi_volume_A3": 17.4}, "top_over_the_lowest_form_eV": {"r²SCAN": 3.35}}, {"hop": 2, "between_forms": ["one that isn't listed", "one that isn't listed"], "atoms_that_move_A": [["Ru", 3.1]], "Ru_at_the_top": {"height_A": -2.32, "neighbours_A": {"Al": [2.38, 2.41, 2.41, 2.42]}, "next_atom_beyond_those_A": 3.12, "Voronoi_volume_A3": 18.1}, "top_over_the_lowest_form_eV": {"r²SCAN": 3.41}}, {"hop": 3, "between_forms": ["one that isn't listed", "one that isn't listed"], "atoms_that_move_A": [["Ru", 3.15]], "Ru_at_the_top": {"height_A": -2.31, "neighbours_A": {"Al": [2.39, 2.39, 2.4, 2.42]}, "next_atom_beyond_those_A": 3.14, "Voronoi_volume_A3": 18.1}, "top_over_the_lowest_form_eV": {"r²SCAN": 3.47}}, {"hop": 4, "between_forms": ["D", "C"], "atoms_that_move_A": [["S", 3.08], ["Al", 2.54]], "S_at_the_top": {"height_A": 0.36, "neighbours_A": {"Ti": [2.16, 2.34, 2.55], "Al": [2.19], "Ru": [2.26]}, "next_atom_beyond_those_A": 2.77, "Voronoi_volume_A3": 13.6, "moment_muB": -0.0}, "top_over_its_two_ends_eV": {"r²SCAN": [1.92, 2.31]}, "top_over_the_lowest_form_eV": {"r²SCAN": 3.53}}], "lowest_route_along_[001]": {"hops_in_a_repeat": 16, "repeat_A": {"[001]": 8.95, "[1-10]": 4.22}, "highest_hop": 4, "migration_barrier_eV": {"r²SCAN": 3.53, "PBEsol": 3.25, "RPBE": 3.28}}, "lowest_route_along_[1-10]": {"hops_in_a_repeat": 16, "repeat_A": {"[001]": 8.95, "[1-10]": 4.22}, "highest_hop": 4, "migration_barrier_eV": {"r²SCAN": 3.53, "PBEsol": 3.25, "RPBE": 3.28}}}], "result": {"in the perfect crystal": {"migration_barrier_eV": {"r²SCAN": 2.17, "PBEsol": 2.06, "RPBE": 1.96}}, "along [001]": {"migration_barrier_eV": {"r²SCAN": 3.53, "PBEsol": 3.25, "RPBE": 3.28}}, "along [1-10]": {"migration_barrier_eV": {"r²SCAN": 3.53, "PBEsol": 3.25, "RPBE": 3.28}}, "segregation_energy_eV_negative_if_bound": {"r²SCAN": -1.06, "PBEsol": -1.08, "RPBE": -1.13}, "easiest_top_over_the_lowest_state_in_the_perfect_crystal_eV": {"r²SCAN": 2.47, "PBEsol": 2.17, "RPBE": 2.16}, "easiest_direction_less_the_perfect_crystal_eV": {"r²SCAN": 1.36, "PBEsol": 1.19, "RPBE": 1.33}, "agreement": "The methods agree on the sign. In r²SCAN, PBEsol and RPBE the migration barrier is higher along the interface. They span 0.17 eV, or 13% of the largest.", "with_the_segregation_energy_counted": {"about": "That difference plus the segregation energy is the change in the activation energy of the flux that this defect carries, while it's dilute and in equilibrium with the perfect crystal. A strongly bound one soon fills its sites, and then gains less. Another defect may carry more.", "easiest_direction_less_the_perfect_crystal_eV": {"r²SCAN": 0.3, "PBEsol": 0.11, "RPBE": 0.2}, "agreement": "The methods agree on the sign. In r²SCAN, PBEsol and RPBE that flux has a higher activation energy along the interface. They span 0.19 eV, or 63% of the largest."}, "log10_rates": {"about": "The common logarithm of (kT/h) exp(−E/kT), per second, with that migration barrier as E. The prefactor is assumed, and entropies and correlation are left out, so it may be off by a few powers of ten. It's for a defect that is already there.", "at_100_C": {"easiest direction": {"r²SCAN": -34.8, "PBEsol": -31.0, "RPBE": -31.4, "spread": 3.8}, "perfect crystal": {"r²SCAN": -16.4, "PBEsol": -14.9, "RPBE": -13.6, "spread": 2.8}}, "at_400_C": {"easiest direction": {"r²SCAN": -13.3, "PBEsol": -11.2, "RPBE": -11.4, "spread": 2.1}, "perfect crystal": {"r²SCAN": -3.1, "PBEsol": -2.3, "RPBE": -1.5, "spread": 1.6}}}}, "structures": {"of": "S in place of Ru, with one Ru vacancy, at the interface, relaxed in r²SCAN", "cell_A": [[8.9482, 4.2182, 0.0], [-2.9827, 12.6547, 0.0], [-0.1492, -0.9537, 22.2344]], "interface_at_z_A": 11.12, "symbols": "Al Al Al Al Al Al Al Al Al Al Ti Ti Ti Ti Ti Ti Ti Ti Ti Ti Ti Ti Ti Ti Ti Ti Ti Ti Ru Ru Ru Ru Ru Ru Ru Ru Ru Ru Al Al Al Al Al Al Al Al Al Al Al Al Al Al Al Al Al Al Al Al Al Al Al Al Al Al Al Al Al Al Al Al Al Al Al Al Al Al Al Al Al Al Al Al Al Al Al Al Al Al Ti Ti Ti Ti Ti Ti Ti Ti Ti Ti Ti Ti Ti Ti Ti Ti Ti Ti Ti Ti Ti Ti Ti Ti Ti Ti Ti Ti Ti Ti Ti Ti Ti Ti Ti Ti Ti Ti Ti Ti Ti Ti Ti Ti Ti Ti Ti Ti Ti Ti Ti Ti Ti Ti Ru Ru Ru Ru Ru Ru Ru Ru Ru Ru Ru Ru Ru Ru Ru Ru Ru Ru Ru Ru Ru Ru Ru Ru Ru Ru Ru Ru Ru Ru Ru Ru Ru Ru Ru Ru Ru Ru Ru Ru Ru Ru Ru Ru Ru Ru Ru Ru S", "lowest_form_A": [[1.38, 1.24, 21.7], [1.42, 5.46, 21.79], [1.3, 9.68, 21.8], [4.34, 1.22, 21.7], [4.41, 5.44, 21.79], [4.32, 9.67, 21.76], [4.3, 13.88, 21.74], [7.38, 5.45, 21.75], [-1.6, 5.46, 21.75], [-1.68, 9.68, 21.79], [5.66, 13.47, 19.33], [6.72, 10.92, 19.28], [-1.22, 3.97, 19.33], [-0.05, 1.44, 19.28], [3.97, 11.2, 19.32], [4.97, 8.47, 19.32], [6.04, 5.85, 19.37], [7.35, 3.35, 19.55], [1.17, 11.45, 19.47], [2.27, 8.81, 19.4], [3.26, 6.08, 19.41], [4.46, 3.52, 19.54], [2.78, 13.7, 19.25], [-0.48, 9.04, 19.4], [0.5, 6.36, 19.38], [1.59, 3.73, 19.47], [2.86, 1.25, 19.24], [-1.7, 11.62, 19.53], [-0.14, -0.89, 21.57], [-0.09, 3.38, 21.46], [-0.14, 7.58, 21.45], [-0.17, 11.75, 21.54], [2.89, 3.37, 21.54], [2.87, 7.56, 21.46], [2.82, 11.73, 21.48], [5.86, 3.34, 21.57], [5.86, 7.55, 21.42], [5.82, 11.78, 21.43], [1.53, 4.3, 1.51], [1.51, 8.51, 1.5], [1.5, 12.73, 1.51], [4.51, 4.29, 1.54], [4.51, 8.52, 1.49], [4.48, 12.73, 1.49], [7.48, 4.29, 1.55], [7.5, 8.52, 1.49], [-1.48, 8.51, 1.49], [-1.48, 12.73, 1.54], [1.51, 6.41, 3.66], [1.5, 10.62, 3.66], [4.49, 2.19, 3.65], [4.51, 6.41, 3.67], [4.5, 10.62, 3.66], [4.48, 14.84, 3.66], [7.5, 6.4, 3.66], [-1.46, 6.4, 3.65], [-1.48, 10.62, 3.67], [1.52, 2.19, 3.65], [1.49, 8.52, 5.71], [1.49, 12.73, 5.71], [4.5, 4.3, 5.76], [4.51, 8.52, 5.69], [4.49, 12.73, 5.69], [7.48, 4.3, 5.76], [7.51, 8.52, 5.71], [-1.45, 8.52, 5.72], [-1.48, 12.74, 5.74], [1.53, 4.3, 5.74], [1.52, 10.62, 7.89], [4.47, 2.2, 7.85], [4.51, 6.4, 7.85], [4.5, 10.63, 7.78], [4.49, 14.85, 7.85], [7.5, 6.4, 7.85], [-1.46, 6.42, 7.89], [-1.47, 10.61, 7.9], [1.51, 2.19, 7.85], [1.52, 6.42, 7.9], [1.43, 12.74, 9.82], [4.51, 4.33, 9.95], [4.54, 8.48, 9.75], [4.45, 12.77, 9.76], [7.48, 4.28, 9.95], [7.55, 8.53, 9.84], [-1.52, 8.45, 9.87], [-1.51, 12.72, 9.91], [1.56, 4.33, 9.93], [1.58, 8.57, 9.87], [4.32, 14.5, 12.1], [5.5, 12.04, 12.39], [6.27, 9.24, 12.21], [7.54, 6.62, 12.08], [2.7, 11.98, 12.14], [3.47, 9.22, 12.41], [4.7, 6.73, 12.12], [6.0, 4.28, 12.39], [-0.07, 12.36, 12.26], [0.88, 9.66, 12.39], [1.87, 6.92, 12.27], [3.1, 4.46, 12.4], [4.43, 1.98, 12.06], [-1.78, 10.09, 12.23], [-0.8, 7.32, 12.4], [0.12, 4.72, 12.29], [1.5, 2.19, 12.08], [-0.05, -0.08, 12.39], [5.6, 13.57, 14.59], [6.68, 10.79, 14.58], [-1.18, 4.05, 14.58], [0.04, 1.56, 14.54], [3.88, 11.07, 14.55], [5.03, 8.45, 14.6], [6.17, 5.93, 14.56], [7.37, 3.38, 14.65], [1.15, 11.37, 14.57], [2.15, 8.65, 14.71], [3.38, 6.17, 14.58], [4.55, 3.58, 14.65], [2.79, 13.65, 14.43], [-0.65, 8.99, 14.64], [0.57, 6.36, 14.67], [1.66, 3.82, 14.63], [2.9, 1.32, 14.51], [-1.65, 11.62, 14.62], [4.18, 14.4, 17.0], [5.34, 11.85, 16.98], [6.47, 9.26, 17.03], [7.58, 6.61, 16.98], [2.52, 12.05, 16.99], [3.68, 9.51, 17.02], [4.79, 6.86, 17.02], [5.97, 4.26, 17.13], [-0.29, 12.26, 17.07], [0.88, 9.75, 17.05], [2.01, 7.11, 17.08], [3.14, 4.49, 17.12], [4.34, 1.95, 16.96], [-1.92, 9.97, 17.06], [-0.79, 7.39, 17.02], [0.33, 4.75, 17.09], [1.47, 2.18, 16.98], [-0.14, -0.19, 17.1], [0.04, 2.19, 1.52], [0.03, 6.4, 1.53], [-0.0, 10.62, 1.56], [3.0, 2.19, 1.51], [3.02, 6.41, 1.56], [3.0, 10.62, 1.55], [2.99, 14.83, 1.52], [6.01, 6.41, 1.55], [5.99, 10.62, 1.53], [5.96, 14.83, 1.54], [0.04, 4.3, 3.62], [0.02, 8.51, 3.61], [0.01, 12.73, 3.62], [3.01, 4.3, 3.63], [3.0, 8.51, 3.61], [3.0, 12.73, 3.61], [5.99, 4.29, 3.64], [6.0, 8.52, 3.6], [5.98, 12.73, 3.61], [0.02, 0.08, 3.64], [0.03, 6.41, 5.77], [0.01, 10.62, 5.77], [3.0, 2.19, 5.76], [3.0, 6.41, 5.76], [2.99, 10.62, 5.74], [3.0, 14.85, 5.75], [6.0, 6.41, 5.76], [6.01, 10.63, 5.75], [5.99, 14.84, 5.76], [0.03, 2.19, 5.76], [0.02, 8.52, 7.9], [-0.0, 12.72, 7.85], [3.01, 4.32, 7.9], [3.02, 8.52, 7.8], [2.98, 12.73, 7.81], [5.99, 4.3, 7.91], [6.02, 8.52, 7.81], [5.98, 12.73, 7.81], [0.02, 0.06, 7.9], [0.05, 4.32, 7.86], [0.02, 10.6, 10.26], [2.98, 2.2, 10.07], [3.04, 6.51, 10.11], [2.96, 14.79, 10.05], [6.04, 6.48, 10.06], [5.96, 14.74, 10.12], [0.04, 2.2, 10.07], [0.04, 6.43, 10.24], [4.51, 10.61, 10.81]], "top_of_the_easiest_route_A": [[1.38, 1.24, 21.7], [1.42, 5.46, 21.79], [1.3, 9.68, 21.8], [4.34, 1.22, 21.7], [4.41, 5.44, 21.79], [4.32, 9.67, 21.76], [4.3, 13.88, 21.74], [7.38, 5.45, 21.75], [-1.6, 5.46, 21.75], [-1.68, 9.68, 21.79], [5.66, 13.47, 19.33], [6.72, 10.92, 19.28], [-1.22, 3.97, 19.33], [-0.05, 1.44, 19.28], [3.97, 11.2, 19.32], [4.97, 8.47, 19.32], [6.04, 5.85, 19.37], [7.35, 3.35, 19.55], [1.17, 11.45, 19.47], [2.27, 8.81, 19.4], [3.26, 6.08, 19.41], [4.46, 3.52, 19.54], [2.78, 13.7, 19.25], [-0.48, 9.04, 19.4], [0.5, 6.36, 19.38], [1.59, 3.73, 19.47], [2.86, 1.25, 19.24], [-1.7, 11.62, 19.53], [-0.14, -0.89, 21.57], [-0.09, 3.38, 21.46], [-0.14, 7.58, 21.45], [-0.17, 11.75, 21.54], [2.89, 3.37, 21.54], [2.87, 7.56, 21.46], [2.82, 11.73, 21.48], [5.86, 3.34, 21.57], [5.86, 7.55, 21.42], [5.82, 11.78, 21.43], [1.53, 4.29, 1.5], [1.51, 8.51, 1.49], [1.5, 12.72, 1.51], [4.51, 4.29, 1.53], [4.51, 8.51, 1.48], [4.48, 12.72, 1.48], [7.48, 4.29, 1.54], [7.5, 8.51, 1.48], [-1.48, 8.5, 1.48], [-1.48, 12.73, 1.53], [1.53, 6.39, 3.64], [1.51, 10.61, 3.66], [4.5, 2.17, 3.64], [4.52, 6.39, 3.66], [4.5, 10.61, 3.64], [4.48, 14.83, 3.64], [7.5, 6.4, 3.65], [-1.46, 6.39, 3.64], [-1.48, 10.61, 3.66], [1.53, 2.17, 3.64], [1.56, 8.51, 5.68], [1.51, 12.72, 5.71], [4.51, 4.28, 5.74], [4.5, 8.51, 5.69], [4.48, 12.72, 5.68], [7.48, 4.29, 5.74], [7.51, 8.51, 5.69], [-1.48, 8.5, 5.67], [-1.48, 12.71, 5.72], [1.54, 4.28, 5.72], [1.51, 10.6, 7.86], [4.51, 2.17, 7.83], [4.5, 6.4, 7.86], [4.5, 10.61, 7.85], [4.5, 14.83, 7.86], [7.52, 6.39, 7.83], [-1.46, 6.32, 7.76], [-1.46, 10.58, 7.83], [1.52, 2.18, 7.82], [1.57, 6.37, 7.87], [1.47, 12.71, 9.83], [4.54, 4.32, 9.95], [4.58, 8.58, 9.83], [4.42, 12.68, 9.81], [7.48, 4.33, 9.92], [7.54, 8.54, 9.8], [-1.47, 8.13, 9.58], [-1.51, 12.79, 9.85], [1.61, 4.28, 9.88], [1.53, 8.45, 9.8], [4.43, 14.5, 12.02], [5.32, 11.79, 12.37], [6.33, 9.16, 12.24], [7.55, 6.62, 12.03], [2.68, 12.18, 12.26], [3.47, 9.35, 12.25], [4.69, 6.78, 12.1], [6.06, 4.29, 12.41], [-0.14, 12.44, 12.28], [0.75, 9.82, 12.14], [1.86, 6.99, 12.31], [3.09, 4.51, 12.37], [4.47, 2.07, 12.02], [-1.83, 10.46, 13.21], [-0.81, 7.28, 12.35], [0.17, 4.7, 12.26], [1.53, 2.22, 12.04], [-0.02, -0.01, 12.32], [5.4, 13.31, 14.69], [6.65, 10.78, 14.58], [-1.18, 4.05, 14.57], [-0.05, 1.61, 14.52], [3.83, 11.02, 14.6], [4.95, 8.47, 14.55], [6.18, 5.98, 14.53], [7.51, 3.33, 14.65], [0.94, 11.27, 14.55], [2.13, 8.73, 14.6], [3.37, 6.18, 14.59], [4.55, 3.63, 14.65], [2.76, 13.81, 14.46], [-0.53, 8.85, 14.78], [0.54, 6.3, 14.66], [1.69, 3.85, 14.64], [3.04, 1.38, 14.46], [-1.67, 12.05, 15.01], [4.18, 14.4, 17.02], [5.32, 11.84, 17.01], [6.46, 9.25, 17.02], [7.57, 6.64, 17.0], [2.5, 12.07, 16.97], [3.66, 9.48, 17.02], [4.79, 6.86, 17.01], [5.96, 4.26, 17.12], [-0.24, 12.29, 17.17], [0.9, 9.78, 17.06], [1.99, 7.15, 17.05], [3.13, 4.51, 17.12], [4.32, 1.99, 16.98], [-1.97, 9.96, 16.89], [-0.8, 7.35, 17.03], [0.33, 4.74, 17.09], [1.46, 2.15, 16.93], [-0.19, -0.14, 17.18], [0.04, 2.19, 1.52], [0.03, 6.4, 1.53], [0.0, 10.61, 1.56], [3.01, 2.18, 1.5], [3.03, 6.4, 1.55], [3.0, 10.61, 1.54], [2.99, 14.83, 1.51], [6.02, 6.4, 1.54], [5.99, 10.61, 1.52], [5.96, 14.83, 1.53], [0.04, 4.29, 3.61], [0.03, 8.5, 3.59], [0.02, 12.72, 3.62], [3.02, 4.28, 3.62], [3.02, 8.5, 3.59], [3.0, 12.72, 3.6], [6.0, 4.29, 3.63], [6.0, 8.51, 3.6], [5.98, 12.72, 3.59], [0.02, 0.06, 3.62], [0.06, 6.39, 5.72], [0.03, 10.6, 5.76], [3.02, 2.17, 5.74], [3.02, 6.39, 5.75], [3.01, 10.62, 5.74], [3.01, 14.83, 5.75], [6.0, 6.4, 5.75], [5.98, 10.61, 5.73], [5.98, 14.83, 5.74], [0.04, 2.17, 5.74], [0.05, 8.45, 7.75], [0.01, 12.71, 7.83], [3.05, 4.28, 7.87], [3.03, 8.53, 7.84], [2.99, 12.7, 7.83], [6.0, 4.29, 7.88], [6.01, 8.49, 7.8], [0.02, 0.04, 7.86], [0.07, 4.29, 7.83], [3.03, 2.16, 10.03], [3.08, 6.46, 10.13], [2.87, 10.58, 10.23], [3.01, 14.82, 10.05], [6.04, 6.49, 10.04], [5.96, 12.72, 7.8], [6.05, 14.86, 10.1], [0.05, 2.23, 10.03], [0.11, 6.34, 10.18], [7.08, 13.38, 11.47]]}, "notes_on_the_results": {"doubts": ["For S in place of Ru, with one Ru vacancy, at the interface: the host can rebuild around it into a structure that is 1.09 eV lower in r²SCAN, at the relaxations' settings. That was set aside, so its forms here are only metastable, and a route through rebuilt ones might have a lower top.", "For S in place of Ru, with one Ru vacancy, at the interface: its route along [001] passes a form with an atom on another element's site, and such routes weren't sought systematically.", "For S in place of Ru, with one Ru vacancy, at the interface: its route along [1-10] passes a form with an atom on another element's site, and such routes weren't sought systematically.", "For S in place of Ru, with one Ru vacancy, in the perfect crystal: its lowest form has an atom on another element's site, and might come apart. Such forms weren't sought systematically, so other cells may have one that was missed. In r²SCAN, at the relaxations' settings, it lies 0.37 eV under the lowest relaxed form with none, from which its barriers would be that much lower.", "For S in place of Ru, with one Ru vacancy, in the perfect crystal: its route in any direction passes a form with an atom on another element's site, and such routes weren't sought systematically."]}, "run_times": ["search for forms and paths on the learned potential PET-MAD (191 atoms): 12,262 s on 16 vCPUs (AMD EPYC).", "r²SCAN relaxations of forms, paths and saddles in the DFT code, 12 runs (191 atoms): 40 to 196 s each on one H100.", "force constants on the learned potential PET-MAD, from which DFT's optimiser starts, 9 runs (191 atoms): 83 to 437 s each on 8 vCPUs (AMD EPYC, Intel Xeon).", "search for forms and paths on the learned potential PET-MAD, 15 runs (127 to 191 atoms): 3 to 554 s each on 8 vCPUs (AMD EPYC, Intel Xeon).", "r²SCAN single point, with a search for lower electronic states, in the DFT code, 16 runs (127 to 432 atoms): 32 to 235 s each on one H100.", "PBEsol stresses of the perfect crystal, for its lattice, in the DFT code (2 atoms): 5 s on 16 vCPUs (AMD EPYC).", "PBEsol single point, with a search for lower electronic states, in the DFT code, 5 runs (127 to 191 atoms): 20 to 31 s each on one H100.", "RPBE stresses of the perfect crystal, for its lattice, in the DFT code (2 atoms): 5 s on 16 vCPUs (AMD EPYC).", "RPBE single point, with a search for lower electronic states, in the DFT code, 5 runs (127 to 191 atoms): 22 to 29 s each on one H100.", "r²SCAN single point, with a search for lower electronic states, in the DFT code, 2 runs (128 to 192 atoms): 28 to 64 s each on one H200.", "PBEsol single point, with a search for lower electronic states, in the DFT code, 2 runs (128 to 192 atoms): 17 to 25 s each on one H200.", "RPBE single point, with a search for lower electronic states, in the DFT code, 2 runs (128 to 192 atoms): 17 to 30 s each on one H200.", "r²SCAN relaxations of forms, paths and saddles in the DFT code, 8 runs (127 atoms): 189 to 1,732 s each on 8 vCPUs (AMD EPYC, Intel Xeon).", "r²SCAN relaxation (127 atoms): 116 s on 8 vCPUs (AMD EPYC).", "r²SCAN relaxation (431 atoms): 17 s on one H100."]}